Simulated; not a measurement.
{"series": "added X (2.6 per nm², or 1/4 for each (1×1) cell of the unreconstructed face), on bare cubic TaN(100)", "what_changes": "the halogen X", "about": "These values are gathered from the members' own records, and the series may have further members that aren't given here. A pair of members is compared in the methods that have both. The methods disagree on it if two put it in opposite orders, each by more than any stated margin, and it's otherwise too close to tell if one is within that margin. Signs are counted likewise. A percentage is null where the mean size is within the margin. Agreement between methods doesn't show that they're right.", "quantities": [{"quantity": "the mean energy of 1/2 X₂(g) → X(surface), in eV", "methods_and_checks": ["r²SCAN+rVV10, on the lowest structures that a search on learned potentials and DFT's relaxations found. A mean or a change counts from the starting surface. RPBE and rev-vdW-DF2 are single points on the r²SCAN+rVV10 structures and lattice, and of those only rev-vdW-DF2 has dispersion. The cell keeps the untreated lattice, so a modified layer can be strained. Energies have no zero-point, thermal or spin–orbit terms, and none is a barrier. These values haven't been checked against measurements. "], "members": [{"member": "F", "note": "The added atoms lie on the surface, and break none of its back bonds. Its own record lists a doubt.", "r²SCAN+rVV10": -4.91, "RPBE": -4.32, "rev-vdW-DF2": -4.58}, {"member": "Cl", "note": "The added atoms lie on the surface, and break none of its back bonds. Its own record lists a doubt.", "r²SCAN+rVV10": -3.08, "RPBE": -2.44, "rev-vdW-DF2": -2.77}], "agreement": {"margin": 0.03, "all methods": {"on_each_member's_sign": {"agree": 2, "disagree": 0}, "on_each_pair's_order": {"agree": 1, "disagree": 0}}, "RPBE against r²SCAN+rVV10": {"on_each_member's_sign": {"agree": 2, "disagree": 0}, "on_each_pair's_order": {"agree": 1, "disagree": 0}, "mean_difference": 0.615, "mean_absolute_difference_as_percent_of_the_mean_size": 15.4, "mean_absolute_difference_in_changes_between_members_as_percent_of_their_mean_size": 2.7}, "rev-vdW-DF2 against r²SCAN+rVV10": {"on_each_member's_sign": {"agree": 2, "disagree": 0}, "on_each_pair's_order": {"agree": 1, "disagree": 0}, "mean_difference": 0.32, "mean_absolute_difference_as_percent_of_the_mean_size": 8.0, "mean_absolute_difference_in_changes_between_members_as_percent_of_their_mean_size": 1.1}}}, {"quantity": "the change of the work function, in eV", "methods_and_checks": ["r²SCAN+rVV10, on the lowest structures that a search on learned potentials and DFT's relaxations found. A mean or a change counts from the starting surface. RPBE and rev-vdW-DF2 are single points on the r²SCAN+rVV10 structures and lattice, and of those only rev-vdW-DF2 has dispersion. The cell keeps the untreated lattice, so a modified layer can be strained. Energies have no zero-point, thermal or spin–orbit terms, and none is a barrier. These values haven't been checked against measurements. "], "members": [{"member": "F", "note": "Its own record lists a doubt.", "r²SCAN+rVV10": 1.27, "RPBE": 1.24, "rev-vdW-DF2": 1.17}, {"member": "Cl", "note": "Its own record lists a doubt.", "r²SCAN+rVV10": 1.83, "RPBE": 1.8, "rev-vdW-DF2": 1.65}], "agreement": {"margin": 0.03, "all methods": {"on_each_member's_sign": {"agree": 2, "disagree": 0}, "on_each_pair's_order": {"agree": 1, "disagree": 0}}, "RPBE against r²SCAN+rVV10": {"on_each_member's_sign": {"agree": 2, "disagree": 0}, "on_each_pair's_order": {"agree": 1, "disagree": 0}, "mean_difference": -0.03, "mean_absolute_difference_as_percent_of_the_mean_size": 1.9, "mean_absolute_difference_in_changes_between_members_as_percent_of_their_mean_size": 0.0}, "rev-vdW-DF2 against r²SCAN+rVV10": {"on_each_member's_sign": {"agree": 2, "disagree": 0}, "on_each_pair's_order": {"agree": 1, "disagree": 0}, "mean_difference": -0.14, "mean_absolute_difference_as_percent_of_the_mean_size": 9.0, "mean_absolute_difference_in_changes_between_members_as_percent_of_their_mean_size": 14.3}}}, {"quantity": "the energy to take off TaX(g), in eV", "methods_and_checks": ["r²SCAN+rVV10. Each value is one local removal from the lowest structure that a search found, with ligands from within 5 Å. What stays behind was only relaxed, so a value is an upper bound, and can jump by several eV between members with the atom that was within reach and how well its hole heals. All the methods share those structures, so their agreement doesn't make such a jump a trend in etching. None has been checked against a measurement. RPBE and rev-vdW-DF2 are single points on the r²SCAN+rVV10 structures and lattice, and of those only rev-vdW-DF2 has dispersion. The cell keeps the untreated lattice, so a modified layer can be strained. Energies have no zero-point, thermal or spin–orbit terms, and none is a barrier."], "members": [{"member": "F", "note": "Bonds cut: 5 Ta–N. It had 1 of its 1 ligand already. Its own record lists a doubt.", "r²SCAN+rVV10": 8.45, "RPBE": 6.93, "rev-vdW-DF2": 8.26}, {"member": "Cl", "note": "Bonds cut: 5 Ta–N. It had 1 of its 1 ligand already. Its own record lists a doubt.", "r²SCAN+rVV10": 8.51, "RPBE": 7.09, "rev-vdW-DF2": 8.67}], "agreement": {"margin": 0.03, "all methods": {"on_each_member's_sign": {"agree": 2, "disagree": 0}, "on_each_pair's_order": {"agree": 1, "disagree": 0}}, "RPBE against r²SCAN+rVV10": {"on_each_member's_sign": {"agree": 2, "disagree": 0}, "on_each_pair's_order": {"agree": 1, "disagree": 0}, "mean_difference": -1.47, "mean_absolute_difference_as_percent_of_the_mean_size": 17.3, "mean_absolute_difference_in_changes_between_members_as_percent_of_their_mean_size": 166.7}, "rev-vdW-DF2 against r²SCAN+rVV10": {"on_each_member's_sign": {"agree": 2, "disagree": 0}, "on_each_pair's_order": {"agree": 1, "disagree": 0}, "mean_difference": -0.015, "mean_absolute_difference_as_percent_of_the_mean_size": 2.1, "mean_absolute_difference_in_changes_between_members_as_percent_of_their_mean_size": 583.3}}}]}